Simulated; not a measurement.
{"formula": "FrBrCl3", "space_group": "P1", "property": "band gap", "method": {"name": "HSE06, without phonons or spin–orbit coupling, but for the values that name the coupling", "program": "dft", "known_error": "In our tests on 150 semiconductors to which it gave 1 to 4 eV, HSE06 missed the measured gap by 0.3 eV on average, and was up to about 1 eV too narrow in ionic ones."}, "notes": ["The change that spin–orbit coupling makes to the gap is from HSE06 made self-consistent with it.", "In our tests on 16 gaps under 4 eV, HSE06 with the coupling was 0.2 eV narrower than measured on average, and it can be 1 eV narrower in an ionic crystal.", "Coordinates of k are in the reciprocal axes of the conventional cell.", "The remaining notes are on the crystal's structure and ground state.", "Nearly all the compounds of Fr from which the hull is built are copies of like elements' compounds, so a missing competing phase is likelier than usual."], "structure": {"cell": {"a": 5.451, "b": 7.295, "c": 9.28, "alpha": 83.1, "beta": 91.35, "gamma": 75.03}, "sites": [["Fr", "1a", 0, 0, 0], ["Fr", "1a", 0.4852, 0.5966, 0.518], ["Br", "1a", 0.2244, 0.2987, 0.2644], ["Br", "1a", 0.4963, 0.0795, 0.6776], ["Cl", "1a", 0.1101, 0.3118, 0.6926], ["Cl", "1a", 0.5027, 0.9864, 0.247], ["Cl", "1a", 0.4959, 0.4764, 0.0458], ["Cl", "1a", 0.6869, 0.6148, 0.8961], ["Cl", "1a", 0.9013, 0.8327, 0.6717], ["Cl", "1a", 0.9652, 0.6147, 0.2754]], "relaxed_in": "r²SCAN+rVV10", "starting_structure": "a guess, made by putting other elements into another crystal's structure, with its cell estimated from like compounds, by learned potentials and a fit to DFT's volumes"}, "values": {"band_gap_eV": 3.58, "gap_type": "indirect", "valence_top_at": "zone-boundary point k = (0.5, 0.5, 0)", "conduction_bottom_at": "zone-boundary point k = (0, 0.5, 0.5)", "least_direct_gap_eV": 3.64, "least_direct_gap_at": "zone-boundary point k = (0.5, 0, 0)", "band_gap_with_spin_orbit_eV": 3.51, "least_direct_gap_with_spin_orbit_eV": 3.58}, "ground_state": {"method": "r²SCAN+rVV10", "program": "dft", "energy_above_hull_meV_per_atom": 28, "band_gap_eV": 2.62, "band_gap_with_spin_orbit_eV": 2.56, "magnetic_order": "none"}, "run_times": {"this_property": ["HSE06 single point with band energies, 2 runs (10 atoms, bands at 5 k-points): 50 s (32 k-points) and 52 s (12 k-points) on 16 vCPUs (Intel Xeon).", "HSE06+SOC single point with band energies (10 atoms, 12 k-points, bands at 5 k-points): 13 min on 32 vCPUs (Intel Xeon).", "Together these used 7.4 vCPU-hours."]}}